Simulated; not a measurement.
{"formula": "K2LiAsO4", "space_group": "C2/m", "property": "band gap", "method": {"name": "HSE06, without phonons or spin–orbit coupling, but for the values that name the coupling", "program": "dft", "known_error": "In our tests on crystals other than halides to which it gave 4 to 6 eV, HSE06 missed 14 measured band gaps by 0.4 eV on average, nearly always too narrow, and 28 edges of absorption by as much, either way."}, "values": {"band_gap_eV": 5.93, "gap_type": "direct", "valence_top_at": "Γ", "conduction_bottom_at": "Γ", "least_direct_gap_eV": 5.93, "band_gap_with_spin_orbit_eV": 5.93}, "structure": {"cell": {"a": 8.319, "b": 7.664, "c": 7.507, "beta": 90.37}, "sites": [["K", "4g", 0, 0.2174, 0], ["K", "4i", 0.2934, 0, 0.3182], ["Li", "4h", 0, 0.1826, 0.5], ["As", "4i", 0.2883, 0, 0.7417], ["O", "4i", 0.103, 0, 0.6466], ["O", "4i", 0.2719, 0, 0.9666], ["O", "8j", 0.1104, 0.3199, 0.3245]], "relaxed_in": "r²SCAN", "starting_structure": "a guess, made by putting other elements into another crystal's structure, and relaxing or resizing it with learned potentials"}, "ground_state": {"method": "r²SCAN", "program": "dft", "energy_above_hull_meV_per_atom": 0, "band_gap_eV": 4.8, "magnetic_order": "none"}, "notes_on_the_results": {"notes": ["Spin–orbit coupling doesn't change the gap in r²SCAN on this structure, and so is taken not to change HSE06's."]}, "run_times": {"this_property": ["HSE06 single point with band energies (16 atoms, 30 k-points, bands at 4 k-points): 17 s on 16 vCPUs (AMD EPYC).", "r²SCAN+SOC single point with band energies (16 atoms, 36 k-points, with a search for the band edges over many further k-points): 10 s on 16 vCPUs (AMD EPYC).", "Together these used 7.2 vCPU-minutes.", "Of these, the runs added for a study of the band edges with spin–orbit coupling (methods run: r²SCAN+SOC) used 2.7 vCPU-minutes.", "A calculation may also rest on runs that weren't added for it."]}}